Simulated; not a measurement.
{"material": "F-43m SiGe(110) on I-42d CuInS₂(110)", "family": "junctions of semiconductors and insulators", "design": {"substrate": "CuInS2", "film": "SiGe", "fit": 1}, "method": "One abrupt interface between two stoichiometric slabs in vacuum, at 0 K, with the film strained to the substrate. Indices are on the axes of each space group's standard setting. Each crystal was relaxed beforehand in r²SCAN+rVV10 in VASP. The learned potential PET-MAD ranked its faces and endings, and with D3 chose the arrangement, and but for magnetic metals and some other magnets set the film's thinning and inner displacements and each slab's far face, which DFT holds as they are. r²SCAN+rVV10 in our DFT code (PAW, 480 eV, dipole correction) relaxed up to 6 Å on each side of the interface, and the same atoms of each slab alone, for up to three pairs of endings. The values are those of the pair with the highest work of separation less the cost of its two cuts, which is the potential's less what the bare slabs gain in DFT. Band edges are those of the unstrained bulk crystals in HSE06, plus any spin–orbit shift from r²SCAN in VASP, lined up by the atoms' potentials in each slab's middle, and followed to the interface along any field there.", "check_against_measurements": {"summary": "The valence offsets were compared with published measurements on 103 pairs, whatever face was measured, and the conduction offsets on 40, many of them derived from measured gaps. They were 0.91 and 0.93 eV off (root mean square). Half of the valence offsets were within 0.38 eV, but 19 missed by over 1 eV, and the worst by 3.9 eV. Sorted afterwards, those with a face that is said to be made neutral by a partly filled plane, or with a warning of a field, did no better than predicting no change, and those with a gap of over 6 eV were about 1.2 eV off. The work and the dipole are unchecked. About a fifth of the library was added after this comparison: most of its magnets, ordered alloys and semimetals, every crystal of over 24 atoms, and those with Pr, Nd or a noble gas.", "properties": {"valence offset": {"bar": "missed, with a mean error in a change of 0.92 eV, against a bar of 0.35 and 1.76 for predicting no change", "least_change_taken_as_resolved": "0.95 eV"}, "conduction offset": {"bar": "missed, with a mean error in a change of 0.70 eV, against a bar of 0.35 and 1.42 for predicting no change", "least_change_taken_as_resolved": "0.95 eV"}}}, "known_limit": "Our DFT code often warns that a k-mesh, which is shifted off Γ, lacks the crystal's symmetry. For 107 bulk crystals with that warning, the HSE06 gaps were within 0.1 eV of VASP's. Its effect on the slabs is untested.", "warnings": ["Nothing tests how far the two crystals would react in time, or whether this interface could be grown. Other faces, endings or oxygen contents can give very different values."], "caution": "Some of these results are doubtful; see the notes after them.", "substrate": {"formula": "CuInS2", "space_group": "I-42d", "lattice_lengths_A": [5.497, 5.497, 11.102], "face": "(110)", "cells_in_the_ending": 1, "outer_planes_before_relaxing": "CuInS₂, CuInS₂ at 2.1 Å", "on_the_relaxed_bare_face": "each element's outermost atom lies at a depth of 0.0 Å for S, 0.7 Å for In and 0.8 Å for Cu", "hse06_gap_eV": 1.19, "r2scan_rvv10_gap_without_spin_orbit_coupling_eV": 0.36, "spin_orbit_coupling_included": true, "bare_ionisation_energy_eV": 5.83, "bare_electron_affinity_eV": 4.65}, "film": {"formula": "SiGe", "space_group": "F-43m", "lattice_lengths_A": [5.53, 5.53, 5.53], "face": "(110)", "cells_in_the_ending": 1, "outer_planes_before_relaxing": "SiGe, SiGe at 2.0 Å", "on_the_relaxed_bare_face": "each element's outermost atom lies at a depth of 0.0 Å for Ge and 0.8 Å for Si", "note": "The lattice lengths are the unstrained crystal's, and the bare levels the strained film's.", "hse06_gap_eV": 1.01, "r2scan_rvv10_gap_without_spin_orbit_coupling_eV": 0.72, "spin_orbit_coupling_included": true, "bare_ionisation_energy_eV": 5.15, "bare_electron_affinity_eV": 4.14}, "fit": "2 cells of SiGe(110) on 1 of CuInS₂(110), with [1-12] along [1-11], in 43.2 Å² and 100 atoms; the film is strained by +0.4% and −0.6% in the plane and +0.1% along its normal", "values": {"valence_offset_eV": 0.92, "conduction_offset_eV": 0.74, "work_of_separation_J_per_m2": 1.97, "shortest_distance_across_A": 2.23, "interface_dipole_eV": 0.24, "alignment": "staggered (type II), with the lower conduction edge in CuInS₂ and the higher valence edge in SiGe"}, "standard_errors": {"valence_offset_eV": 0.2, "conduction_offset_eV": 0.2, "interface_dipole_eV": 0.2}, "definitions": {"valence_offset_eV": "The film's valence edge less the substrate's.", "conduction_offset_eV": "The film's conduction edge less the substrate's.", "work_of_separation_J_per_m2": "The energy to part the interface into two relaxed slabs, with the film still strained.", "shortest_distance_across_A": "The shortest distance between an atom of the substrate and one of the film.", "interface_dipole_eV": "How far joining raises the film's levels against the substrate's, from where a common vacuum level puts them.", "standard_errors": "Rough allowances for tied endings, a field in a slab, charge in r²SCAN's bands or a semimetal's gap on the k-mesh. They aren't statistical, and leave out the method's own error."}, "search": ["the learned potential PET-MAD, with D3's dispersion, relaxed 32 placings, and has a work of separation of 1.94 J/m² for this one", "CuInS₂ ends, before relaxing and in one cell of its face, in CuInS₂, CuInS₂ at 2.1 Å", "SiGe ends, before relaxing and in one cell of its face, in SiGe, SiGe at 2.0 Å", "the far face of SiGe, away from the interface, is capped with hydrogen, which the count of atoms includes"], "other_endings": [], "bonding": "shortest distance across 2.23 Å (Si–S, the film's atom first); contacts within 1.17 times their covalent radii and 0.7 Å of both atoms' shortest: Si–S 4.6 per nm² at 2.23–2.26 Å, Ge–Cu 2.3 per nm² at 2.34 Å, Ge–In 2.3 per nm² at 2.57 Å", "structure": {"cell_A": [[6.777, 0.0, 0.0], [-2.318, 6.368, 0.0], [0.0, 0.0, 60.48]], "symbols": "S Cu In S S Cu In S S Cu In S S Cu In S S Cu In S S Cu In S S Cu In S S Cu In S S Cu In S S Cu In S S Cu In S S Cu In S Ge Si Ge Si Ge Si Ge Si Ge Si Ge Si Ge Si Ge Si Ge Si Ge Si Ge Si Ge Si H H Ge Si Ge Si Ge Si Ge Si Ge Si Ge Si Ge Si Ge Si Ge Si Ge Si Ge Si Ge Si H H", "substrate_atoms": 48, "positions_from_the_learned_potential_A": [[5.7, 0.84, 7.24], [-0.85, 2.98, 7.92], [1.35, 6.0, 7.85], [1.05, 3.77, 7.12], [4.34, 3.92, 9.18], [2.06, 3.31, 9.1], [0.07, 0.03, 9.26], [2.33, 0.98, 9.4], [1.14, 4.06, 11.09], [1.09, 6.37, 11.2], [5.59, 3.18, 11.2], [5.59, 0.7, 11.32], [2.19, 0.7, 13.04], [0.0, 0.0, 13.15], [2.23, 3.18, 13.15], [4.55, 4.07, 13.26], [5.7, 0.89, 14.98], [-1.16, 3.18, 15.09], [3.39, -0.0, 15.09], [1.03, 3.89, 15.21], [4.42, 3.89, 16.92], [2.23, 3.18, 17.04], [0.0, 0.0, 17.04], [2.32, 0.89, 17.15], [1.16, 4.07, 18.87], [3.39, -0.0, 18.98], [-1.16, 3.18, 18.98], [5.58, 0.7, 19.09], [2.19, 0.7, 20.81], [0.0, 0.0, 20.92], [2.23, 3.18, 20.92], [4.55, 4.07, 21.04], [5.7, 0.89, 22.75], [-1.16, 3.18, 22.87], [3.39, -0.0, 22.87], [1.03, 3.89, 22.98], [4.41, 3.88, 24.71], [2.24, 3.15, 24.77], [-2.3, 6.36, 24.78], [2.33, 0.87, 24.95], [1.18, 4.06, 26.59], [1.06, 6.34, 26.82], [-1.12, 3.16, 26.72], [5.58, 0.69, 26.83], [2.23, 0.76, 28.66], [0.01, 0.15, 28.71], [2.02, 3.29, 28.81], [4.48, 4.18, 28.76], [1.88, 1.12, 52.11], [6.43, 0.31, 52.12], [0.74, 4.29, 50.19], [3.04, 0.31, 50.19], [1.9, 1.11, 48.23], [1.88, 3.5, 48.24], [0.74, 4.29, 46.28], [3.04, 0.31, 46.28], [1.9, 1.11, 44.32], [1.88, 3.5, 44.32], [5.29, 1.11, 42.36], [3.04, 0.31, 42.37], [1.9, 1.11, 40.41], [1.88, 3.5, 40.41], [0.74, 4.29, 38.45], [3.04, 0.31, 38.45], [1.9, 1.11, 36.49], [1.88, 3.5, 36.49], [0.73, 4.3, 34.57], [3.03, 0.33, 34.51], [1.9, 1.1, 32.54], [1.88, 3.49, 32.64], [0.71, 4.32, 30.78], [3.16, 0.32, 30.62], [2.61, 0.61, 53.36], [5.72, 0.81, 53.33], [4.11, 4.3, 52.11], [1.89, 3.49, 52.12], [5.29, 1.11, 50.19], [5.27, 3.5, 50.19], [4.13, 4.29, 48.23], [6.42, 0.32, 48.24], [5.29, 1.11, 46.28], [5.27, 3.5, 46.28], [4.13, 4.29, 44.32], [6.42, 0.31, 44.32], [0.74, 4.29, 42.36], [5.27, 3.5, 42.37], [4.13, 4.29, 40.41], [6.42, 0.31, 40.41], [5.29, 1.11, 38.45], [5.27, 3.5, 38.45], [4.13, 4.29, 36.49], [6.42, 0.31, 36.49], [5.3, 1.11, 34.53], [5.26, 3.5, 34.52], [4.12, 4.31, 32.56], [6.4, 0.34, 32.54], [5.45, 1.0, 30.45], [5.32, 3.37, 30.68], [4.84, 3.8, 53.36], [1.17, 4.0, 53.33]], "relaxed_positions_A": [[5.7, 0.84, 7.24], [-0.85, 2.98, 7.92], [1.35, 6.0, 7.85], [1.05, 3.77, 7.12], [4.34, 3.92, 9.18], [2.06, 3.31, 9.1], [0.07, 0.03, 9.26], [2.33, 0.98, 9.4], [1.14, 4.06, 11.09], [1.09, 6.37, 11.2], [5.59, 3.18, 11.2], [5.59, 0.7, 11.32], [2.19, 0.7, 13.04], [0.0, 0.0, 13.15], [2.23, 3.18, 13.15], [4.55, 4.07, 13.26], [5.7, 0.89, 14.98], [-1.16, 3.18, 15.09], [3.39, 0.0, 15.09], [1.03, 3.89, 15.21], [4.42, 3.89, 16.92], [2.23, 3.18, 17.04], [0.0, 0.0, 17.04], [2.32, 0.89, 17.15], [1.16, 4.07, 18.87], [3.39, 0.0, 18.98], [-1.16, 3.18, 18.98], [5.58, 0.7, 19.09], [2.19, 0.7, 20.81], [0.0, 0.0, 20.92], [2.23, 3.18, 20.92], [4.55, 4.07, 21.04], [5.7, 0.89, 22.75], [-1.16, 3.18, 22.87], [3.39, 0.0, 22.87], [1.03, 3.89, 22.98], [4.42, 3.88, 24.71], [2.24, 3.16, 24.79], [-2.3, 6.36, 24.79], [2.33, 0.87, 24.95], [1.17, 4.07, 26.59], [1.06, 6.37, 26.82], [-1.12, 3.16, 26.74], [5.58, 0.69, 26.83], [2.22, 0.76, 28.66], [-0.01, 0.16, 28.74], [2.03, 3.28, 28.8], [4.46, 4.19, 28.77], [1.89, 1.12, 52.11], [6.44, 0.31, 52.13], [0.75, 4.29, 50.19], [3.04, 0.31, 50.2], [1.91, 1.1, 48.24], [1.88, 3.5, 48.24], [0.75, 4.29, 46.28], [3.04, 0.31, 46.28], [1.91, 1.1, 44.33], [1.88, 3.5, 44.33], [5.3, 1.1, 42.37], [3.04, 0.31, 42.37], [1.91, 1.1, 40.41], [1.88, 3.5, 40.41], [0.75, 4.29, 38.45], [3.04, 0.31, 38.46], [1.91, 1.1, 36.5], [1.88, 3.5, 36.5], [0.74, 4.3, 34.57], [3.04, 0.32, 34.52], [1.9, 1.1, 32.54], [1.89, 3.48, 32.66], [0.72, 4.31, 30.77], [3.15, 0.32, 30.63], [2.62, 0.61, 53.37], [5.72, 0.81, 53.34], [4.12, 4.3, 52.11], [1.89, 3.49, 52.13], [5.3, 1.11, 50.19], [5.27, 3.5, 50.2], [4.14, 4.29, 48.24], [6.43, 0.31, 48.24], [5.3, 1.1, 46.28], [5.27, 3.5, 46.28], [4.14, 4.29, 44.33], [6.43, 0.31, 44.33], [0.75, 4.29, 42.37], [5.27, 3.5, 42.37], [4.14, 4.29, 40.41], [6.43, 0.31, 40.41], [5.3, 1.1, 38.45], [5.27, 3.5, 38.46], [4.14, 4.29, 36.5], [6.43, 0.31, 36.5], [5.3, 1.1, 34.54], [5.27, 3.49, 34.53], [4.13, 4.31, 32.57], [6.4, 0.34, 32.56], [5.44, 1.0, 30.48], [5.32, 3.37, 30.7], [4.85, 3.79, 53.37], [1.18, 3.99, 53.34]], "largest_force_eV_per_A": 0.021}, "notes_on_the_results": {"warnings": ["Alone, the slab of SiGe has states deep in its gap, as a face that isn't fully reconstructed does. Its bare levels, the dipole and the work may therefore be far from a real surface's, and so may the line-up where the crystals hardly bond.", "In r²SCAN's narrower gaps the two crystals' bands overlap, so charge that passes between them may make the offsets too small."]}, "run_times": ["structure search with the learned potential PET-MAD and D3 (100 atoms): 132 s on 16 vCPUs (Intel Xeon).", "r²SCAN+rVV10 potentials and edges of a bulk crystal in our DFT code, 2 runs (2 to 8 atoms): 3 to 5 s each on 16 vCPUs (AMD EPYC).", "HSE06 band edges of a bulk crystal in our DFT code, 2 runs (2 to 8 atoms): 4 to 9 s each on 16 vCPUs (AMD EPYC).", "r²SCAN+rVV10 relaxation of a slab in our DFT code, 3 runs (48 to 100 atoms): 63 to 365 s each on 16 vCPUs (AMD EPYC, Intel Xeon).", "r²SCAN+rVV10 single point of a slab in our DFT code, 3 runs (48 to 100 atoms): 44 to 211 s each on 16 vCPUs (AMD EPYC)."]}